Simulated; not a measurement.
{"formula": "Cd2Pt3O8", "space_group": "R-3m", "property": "effective masses", "method": {"name": "r²SCAN without spin–orbit coupling or phonons, as the bare bands' conductivity masses, averaged over each edge's carriers at 300 K", "program": "The DFT code and BoltzTraP2 26.3.1"}, "notes": ["A carrier's mass is the harmonic mean over directions.", "The distance to the next band is the least at one k-point, among the states within 0.1 eV of the edge.", "Spin–orbit coupling on its heavy atoms can change the masses markedly.", "Coordinates of k are in the reciprocal axes of the conventional cell.", "The remaining notes are on the crystal's structure and ground state.", "The gap of an oxide of Zn, Cd, In or tetravalent Sn in r²SCAN is often half the real one."], "caution": "Some of these results are doubtful; see the notes after them.", "values": {"electron_mass_mₑ": 1.3, "electron_masses_by_direction_mₑ": {"in the ab plane": 1.2, "along c": 1.3}, "electron_density_of_states_mass_mₑ": 3.8, "effective_density_of_conduction_states_at_300_K_per_cm3": 1.9e+20, "conduction_bottom_at": "near k = (0, 0.38, 0.08)", "distance_to_the_next_conduction_band_eV": 0.29, "hole_mass_mₑ": 6.2, "hole_masses_by_direction_mₑ": {"in the ab plane": 6.7, "along c": 5.6}, "hole_density_of_states_mass_mₑ": 16, "effective_density_of_valence_states_at_300_K_per_cm3": 1.5e+21, "valence_top_at": "zone-boundary point k = (0.5, 0, 0.5)", "distance_to_the_next_valence_band_eV": 0.0}, "structure": {"cell": {"a": 6.175, "c": 15.235}, "sites": [["Cd", "6c", 0, 0, 0.3571], ["Pt", "9d", 0.5, 0, 0.5], ["O", "6c", 0, 0, 0.1034], ["O", "18h", 0.1481, 0.8519, 0.2394]], "relaxed_in": "r²SCAN", "starting_structure": "a guess, made by putting other elements into another crystal's structure, and relaxing or resizing it with learned potentials"}, "ground_state": {"method": "r²SCAN", "program": "dft", "energy_above_hull_meV_per_atom": 0, "magnetic_order": "none"}, "notes_on_the_results": {"notes": ["The gap of these bands, 1.96 eV, is well under HSE06's with spin–orbit coupling, 3.36, so their edges may be other states than the real ones, or have other shapes."], "on_the_method": {"known_error": "We have no test on bands as narrow as its holes', whose masses depend strongly on the functional, and whose real carriers often hop as small polarons."}}, "run_times": {"this_property": ["r²SCAN single point with band energies, 2 runs (13 atoms, 4×4×4 k-mesh): 7 s (bands at 2 k-points) and 11 s (bands at 44 k-points) on 4 vCPUs (AMD EPYC).", "r²SCAN single point with band energies, 4 runs (13 atoms, 4×4×4 k-mesh): from 6 s (bands at 253 k-points) to 12 s (bands at 320 k-points) on 16 vCPUs (AMD EPYC), summing to 38 s.", "BoltzTraP2, band interpolation and Boltzmann transport (13 atoms, 6 bands, 534 irreducible k-points): 6 s on 4 vCPUs (Intel Xeon).", "Together these used 12 vCPU-minutes."]}}